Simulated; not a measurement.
{"formula": "Mg6Ga5N", "space_group": "R-3c", "property": "orbital make-up of the electronic states", "method": {"name": "r²SCAN, with Löwdin's projections of the states", "program": "our DFT code", "known_error": "In our tests on 61 crystals, our DFT code and VASP agreed within 0.05 eV on a centre and 1 point on a share nine times in ten, but another choice of orbitals often changes a share by 10 to 60% of itself, and typically moves a centre by 0.1 eV, or by 0.3 for an early metal's d and 0.7 for a metal's p."}, "notes": ["Our DFT code projects the states on free atoms' orbitals, made orthogonal by Löwdin's method, and our own script averages over energy, so counts and shares are approximate.", "A shell's centre is the mean energy of the middle 80% of its filled states, over all its element's atoms, and its marks are the means around their 10% and 90% points. Its count includes its share of the bonds, so a formally empty shell has one too.", "What a shell has below the lowest energy that is counted, as in the 2s bands of N, O and F, is left out, so its count can be short.", "Energies are from the Fermi level, and states are counted down to −12 eV, or −17 for Ga 4s. A shell may have gaps between its marks, so its centre is a mean and needn't be a level. Weight in a distant band can pull a mark far out, and the centre too.", "Densities of states are of both spins, and are converged to about 5%, except beside narrow peaks and in dips. Those at the Fermi level are averaged over about 0.1 eV, so beside a steep edge they take in its tail.", "The rest of the states lies in shells that aren't named, such as most elements' outer s, or in no orbital, as between the atoms. Most metals' empty p shells aren't projected on, so their neighbours' counts and shares take in part of that weight."], "structure": {"cell": {"a": 6.55, "c": 34.729}, "sites": [["Mg", "36f", 0.0264, 0.4445, 0.2014], ["Ga", "12c", 0, 0, 0.1869], ["Ga", "18e", 0.7652, 0, 0.25], ["N", "6b", 0, 0, 0]], "relaxed_in": "r²SCAN", "starting_structure": "a guess, made by putting other elements into another crystal's structure, and relaxing or resizing it with learned potentials"}, "values": {"filled_shells": {"Ga 4s": {"electrons_per_atom": 1.4, "centre_eV": -6.39, "lower_mark_eV": -10.6, "upper_mark_eV": -2.2}, "Ga 4p": {"electrons_per_atom": 2.8, "centre_eV": -3.38, "lower_mark_eV": -7.7, "upper_mark_eV": -0.9}, "N 2p": {"electrons_per_atom": 5.0, "centre_eV": -3.96, "lower_mark_eV": -5.3, "upper_mark_eV": -2.0}}, "states_at_the_fermi_level_per_eV_per_atom": 0.23, "mean_states_per_eV_per_atom_in_ranges_from_the_fermi_level": {"−1.5 to 0 eV": 0.19, "−0.3 to 0 eV": 0.24, "0 to 0.3 eV": 0.26, "0 to 1.5 eV": 0.31}, "shares_at_the_fermi_level_percent": {"Ga 4p": 69, "Ga 4s": 10, "N 2p": 3, "the rest": 18}, "states_at_the_fermi_level_per_eV_per_atom_of_its_element": {"Ga 4s": 0.055, "Ga 4p": 0.38, "N 2p": 0.085}}, "ground_state": {"method": "r²SCAN", "program": "our DFT code", "energy_above_hull_meV_per_atom": 62, "magnetic_order": "none"}, "notes_on_the_results": {"notes": ["Within 1.5 eV of the Fermi level the density of states, per eV and atom and averaged over about 0.1 eV, is highest (0.50) at the upper end of that range. Within 1.5 eV of the Fermi level it is lowest (0.039) at −0.95 eV."]}, "run_times": {"this_property": ["Our DFT code, r²SCAN single point with density of states (24 atoms, 7×7×7 k-mesh, 12×12×12 k-mesh for the density of states): 64 s on 16 vCPUs (AMD EPYC)."]}}